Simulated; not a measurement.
{"property": "nucleation of a metal on a surface: a small cluster, flat against heaped", "metal": "Fe", "atoms": 5, "substrate": "monolayer MoTe₂", "series": ["Fe clusters on monolayer MoTe₂, by the number of atoms", "Clusters of 5 atoms on monolayer MoTe₂, by the metal", "Clusters of 5 Fe atoms, by the substrate"], "slab": "It's one free-standing layer. Its cell has 48 atoms.", "method": "Plane-wave PAW DFT in our DFT code, with a dipole correction, a 2×2 k-mesh and 0.03 eV of Gaussian smearing, from which the energies are extrapolated to none. r²SCAN+rVV10 (cutoff 510 eV) chose the structures. PBEsol (420 eV) and rev-vdW-DF2 (420 eV) relaxed those again wherever they give a value, with no wider search. Each of these has its own lattice constant. In our DFT code each final energy had a search for lower electronic states with collinear spins, which doesn't try every magnetic order. There is no spin–orbit, zero-point or thermal term, and no vibrations were calculated. The free atom is in each method's lowest state, which needn't be the real atom's.", "search": "The learned potentials PET-MAD-S v1.6.0 and PET-OMat-S v1.0.0 (with D3) and a third one relaxed 590 random, grown and altered starts, some of them as deep as the lone adatom, and any that split or came within 4.3 Å of its periodic image was dropped. r²SCAN+rVV10 at 450 eV on a 1×1 k-mesh shifted off Γ began to relax 24 of their low structures, and went on with 9, of which 3 had the full settings. A potential also chose some of the relaxations' steps, but every structure here ends on DFT's own forces (at most 0.06 eV/Å, or 0.08 in the other relaxed methods).", "definitions": "A cluster is heaped if an atom sits on top of others, or stands over 1.2 Å above one and clearly further from the slab, so an upright one counts. Any other is called flat, and can be tilted, puckered or even three-dimensional. Either may be a saddle. One under which a bond of the slab has parted counts apart, as reacted. Reactions, alloying and defects weren't searched for. But for their difference, the energies are of the lower of flat and heaped, and a positive binding is a gain.", "known_errors": "This method missed our own marks against measurements. In r²SCAN+rVV10, dimers' binding on metals had a median error of 47% (0.09 eV; always guessing the measured median gives 34%), too strong in 6 of 14, with the right sign in 10 of 11 changes over 0.1 eV. Lone atoms' binding, nearly all on metals, had a median error of 26% (0.53 eV; always guessing the measured median gives 15%), too strong in 21 of 26, with the right sign in 48 of 62 changes over 0.1 eV. Whether the flat cluster of six is the lower gave the observed wetting in 50 of 59 pairs, and wrongly said 'wets' in 9 and 'does not wet' in 0, while guessing that metals alone are wetted gets 50. No nitride, silica or passivated face was among these. A search of twice the effort from another seed, on 25 random pairs of this sort, ended over 0.1 eV lower for 8 of 129 structures and as much higher for 1 (by at most 1.2 eV, or 11% of that one's binding against free atoms). It found 6 forms that the first hadn't, and missed 3. With a denser mesh (and a metal one layer thicker) or a wider sheet, the binding per atom of 12 clusters of four against free atoms moved by at most 0.09 eV (2%). Heaped less flat moved by at most 0.11 eV (10% of its mean size), but for one case whose new search missed the lowest heap, by 2.0 eV.", "doubts": ["Some of these results are doubtful; see the notes after them."], "note": "Its flat form's atoms differ in height by 1.3 Å, so that form isn't a level layer.", "energies_eV": {"heaped less flat, for the whole cluster (positive if flat is lower)": {"r²SCAN+rVV10": -0.4, "PBEsol": -0.47, "rev-vdW-DF2": -0.43}, "binding per atom, against lone adatoms": {"r²SCAN+rVV10": -0.76, "PBEsol": -0.84, "rev-vdW-DF2": -0.77}, "binding of the last atom, against a lone adatom": {"r²SCAN+rVV10": 0.01, "PBEsol": -0.26, "rev-vdW-DF2": -0.34}, "energy per atom over the bulk metal": {"r²SCAN+rVV10": 2.18, "PBEsol": 2.18, "rev-vdW-DF2": 2.09}, "binding per atom, against free atoms": {"r²SCAN+rVV10": 2.7, "PBEsol": 3.47, "rev-vdW-DF2": 2.94}, "binding against two clusters, of 3 and 2 atoms": {"r²SCAN+rVV10": 0.89, "PBEsol": 0.31, "rev-vdW-DF2": 0.46}}, "agreement_on_the_sign": {"heaped less flat, for the whole cluster (positive if flat is lower)": "all 3 methods agree", "binding per atom, against lone adatoms": "all 3 methods agree"}, "reacted_over_the_lowest_intact_in_r²SCAN+rVV10_eV": -5.91, "structures_in_r²SCAN+rVV10": {"surface_cell_ang": [[14.16, 0.0], [7.08, 12.26]], "flat": {"shape": "three-dimensional", "raised_atoms": 0, "distances_between_neighbours_ang": [2.33, 2.33, 2.34, 2.36, 2.36, 2.38, 2.38], "each_atom's_nearest_in_the_slab_ang": ["Te 2.56, Te 2.59, Te 2.62", "Te 2.82", "Te 2.65", "Te 2.65", "Te 2.56, Te 2.59, Te 2.62"], "heights_over_the_clean_slab's_highest_atom_but_H_ang": [1.52, 2.83, 2.6, 2.59, 1.52], "largest_move_of_a_slab_atom_but_H_ang": 0.23, "bader_charge_e": 0.78, "atoms'_Hirshfeld_moments_muB": [2.9, 3.3, 3.4, 3.4, 2.9], "moment_of_the_cell_muB": 16.0, "highest_filled_and_lowest_empty_level_on_the_mesh_from_the_vacuum_eV": [-4.18, -3.76], "binding_within_the_cluster_lifted_off_and_frozen_eV": 9.39, "binding_of_that_frozen_cluster_to_the_slab_eV": 3.72, "distance_to_its_periodic_image_ang": 10.3, "atoms_from_its_middle_ang": ["Fe -1.92 0.77 -0.69", "Fe 0.00 0.86 0.62", "Fe -1.17 -1.20 0.38", "Fe 1.17 -1.20 0.38", "Fe 1.92 0.77 -0.69"], "nearest_slab_atoms_ang": ["Te 3.65 1.86 -2.23", "Te -3.65 1.86 -2.23", "Te 0.00 1.90 -2.00", "Te -1.77 -1.38 -2.19", "Te 1.77 -1.38 -2.19", "Mo 1.76 0.79 -3.92", "Mo -1.76 0.79 -3.92"]}, "heaped": {"shape": "three-dimensional", "raised_atoms": 1, "distances_between_neighbours_ang": [2.31, 2.34, 2.35, 2.35, 2.36, 2.36, 2.41, 2.41, 2.91], "each_atom's_nearest_in_the_slab_ang": ["Te 3.92", "Te 2.83, Te 2.99", "Te 2.51, Te 2.61, Te 2.61", "Te 2.83, Te 2.98", "Te 2.61"], "heights_over_the_clean_slab's_highest_atom_but_H_ang": [3.65, 2.2, 1.45, 2.2, 2.49], "largest_move_of_a_slab_atom_but_H_ang": 0.15, "bader_charge_e": 0.69, "atoms'_Hirshfeld_moments_muB": [3.4, 3.3, 2.5, 3.3, 3.4], "moment_of_the_cell_muB": 16.0, "highest_filled_and_lowest_empty_level_on_the_mesh_from_the_vacuum_eV": [-4.07, -3.58], "binding_within_the_cluster_lifted_off_and_frozen_eV": 10.67, "binding_of_that_frozen_cluster_to_the_slab_eV": 2.84, "distance_to_its_periodic_image_ang": 10.5, "atoms_from_its_middle_ang": ["Fe 0.00 0.51 1.25", "Fe -1.83 -0.07 -0.20", "Fe 0.01 1.19 -0.95", "Fe 1.83 -0.09 -0.20", "Fe -0.01 -1.53 0.09"], "nearest_slab_atoms_ang": ["Te 0.00 -0.85 -2.42", "Te 1.83 2.43 -2.35", "Te -1.82 2.42 -2.35", "Te 3.52 -0.71 -2.38", "Te -3.52 -0.71 -2.38", "Mo 0.00 1.39 -4.14"]}, "reacted": {"shape": "three-dimensional", "distances_between_neighbours_ang": [2.33, 2.4, 2.44, 2.55, 2.6], "each_atom's_nearest_in_the_slab_ang": ["Mo 2.48, Mo 2.48, Te 2.60, Te 2.63, Te 2.66", "Te 2.50, Te 2.65, Te 2.67, Mo 2.74, Mo 2.75", "Mo 2.45, Mo 2.46, Te 2.61, Te 2.62, Te 2.64", "Te 2.62, Te 2.64, Mo 2.70, Mo 2.70, Mo 2.72, Te 2.76", "Mo 2.59, Mo 2.60, Te 2.66, Te 2.67, Te 2.69, Te 2.70"], "heights_over_the_clean_slab's_highest_atom_but_H_ang": [-0.51, -0.15, -0.49, -1.96, -1.92], "slab_bonds_parted": {"Mo–Te": 5}, "largest_move_of_a_slab_atom_but_H_ang": 1.82, "bader_charge_e": 1.36, "atoms'_Hirshfeld_moments_muB": [2.5, 2.9, 2.4, 2.6, 2.7], "moment_of_the_cell_muB": 14.0, "highest_filled_and_lowest_empty_level_on_the_mesh_from_the_vacuum_eV": [-4.44, -4.3], "distance_to_its_periodic_image_ang": 8.1, "atoms_from_its_middle_ang": ["Fe -1.02 2.23 0.50", "Fe 0.25 0.23 0.86", "Fe 1.58 2.24 0.51", "Fe 0.25 -1.25 -0.95", "Fe -1.05 -3.45 -0.91"], "nearest_slab_atoms_ang": ["Mo 2.44 0.35 -0.79", "Mo 0.30 3.94 -0.72", "Mo -1.93 0.34 -0.83", "Te 0.28 1.82 2.78", "Mo -3.46 -2.51 -0.91", "Te -1.60 4.69 1.10", "Mo -1.52 -6.00 -0.84", "Te 2.15 4.71 1.12", "Te -1.61 -1.60 -2.77", "Te 3.98 1.40 1.15", "Te -3.42 1.38 1.14", "Te 2.15 -1.58 -2.75", "Te -1.62 -1.66 1.03", "Te 0.25 -4.96 -2.67", "Te 2.15 -1.63 1.07", "Te 0.25 -4.89 0.94", "Mo 1.74 -3.51 -0.88", "Mo 3.87 3.41 -0.74", "Mo -3.34 3.39 -0.75", "Te 0.27 1.52 -2.00", "Te -3.22 -4.68 -2.62", "Te -3.23 -4.63 0.85"]}}, "lone_adatom": {"binding_against_the_free_atom_eV": {"r²SCAN+rVV10": 3.46, "PBEsol": 4.31, "rev-vdW-DF2": 3.71}, "in_r²SCAN+rVV10": {"each_atom's_nearest_in_the_slab_ang": ["Mo 2.38, Mo 2.38, Mo 2.38, Te 2.69, Te 2.69, Te 2.69"], "heights_over_the_clean_slab's_highest_atom_but_H_ang": [-1.79], "largest_move_of_a_slab_atom_but_H_ang": 0.34, "bader_charge_e": 0.18, "atoms'_Hirshfeld_moments_muB": [2.0], "moment_of_the_cell_muB": 2.0, "highest_filled_and_lowest_empty_level_on_the_mesh_from_the_vacuum_eV": [-4.36, -3.99]}}, "free_atom's_unpaired_electrons": {"r²SCAN+rVV10": 4.0, "PBEsol": 4.0, "rev-vdW-DF2": 4.0, "HSE06+D3(BJ)": 4.0, "r²SCAN+rVV10 in VASP": 4.0}, "bulk_metal_cohesive_energy_eV": {"r²SCAN+rVV10": 4.88, "PBEsol": 5.66, "rev-vdW-DF2": 5.03}, "clean_slab_in_r²SCAN+rVV10": {"band_edges_from_the_vacuum_on_a_3x3_mesh_through_Gamma_eV": [-5.07, -3.9]}, "other_runs": "Those of the lone adatom, the clean slab and the other references are in this pair's record of two atoms, and each smaller cluster's in its own.", "notes_on_the_results": {"doubts": ["The lone adatom lies 1.8 Å below the slab's highest atom but H, and so in the surface or a hollow of it.", "In r²SCAN+rVV10 the lone adatom has sunk into the surface, while 5 of the 5 atoms of the cluster that the energies use lie over 1.5 Å higher. So its bindings against lone adatoms include the cost of bringing those up, and don't say how atoms bind when they meet on top of the surface.", "With 2, 3, 4 and 5 Fe a reacted structure lies lower in r²SCAN+rVV10, so the intact ones that the energies use are only metastable.", "The program questioned the state or energy of the flat cluster of 4 in HSE06+D3(BJ) (dispersion_reference_change, unconfirmed_state) and the heaped cluster of 4 in HSE06+D3(BJ) (unconfirmed_state)."]}, "run_times": ["relaxations with a learned potential, and not DFT, 5 runs (53 atoms): 1 to 20 s each on one shared H100.", "search for a cluster's structures on the learned potential PET-MAD-S v1.6.0 (53 atoms): 270 s on 8 vCPUs (Intel Xeon).", "search for a cluster's structures on the learned potential PET-OMat-S v1.0.0 (53 atoms): 214 s on 8 vCPUs (Intel Xeon).", "r²SCAN+rVV10 points of a first look at a cluster, in our DFT code, 8 runs (53 atoms): 12 to 14 s each on one H100.", "r²SCAN+rVV10 points of a first look at a cluster (first steps chosen on PET-MAD-S v1.6.0, corrected to them), in our DFT code, 9 runs (53 atoms): 20 to 30 s each on one H100.", "r²SCAN+rVV10 points of a first look at a cluster (first steps chosen on PET-OMat-S v1.0.0, corrected to them), in our DFT code, 7 runs (53 atoms): 18 to 20 s each on one H100.", "r²SCAN+rVV10 points that relax a cluster, in our DFT code, 2 runs (53 atoms): 20 to 28 s each on one H100.", "r²SCAN+rVV10 points that relax a cluster (first steps chosen on PET-MAD-S v1.6.0, corrected to them), in our DFT code, 4 runs (53 atoms): 29 to 46 s each on one H100.", "r²SCAN+rVV10 points that relax a cluster (first steps chosen on PET-OMat-S v1.0.0, corrected to them), in our DFT code, 3 runs (53 atoms): 20 to 37 s each on one H100.", "r²SCAN+rVV10 points that relax a cluster, with the search for lower states, in our DFT code, 2 runs (53 atoms): 51 to 54 s each on one H100.", "search for a cluster's structures at the lone adatom's depth, on the learned potential PET-MAD-S v1.6.0, 2 runs (53 atoms): 96 to 151 s each on 16 vCPUs (AMD EPYC, Intel Xeon).", "search for a cluster's structures at the lone adatom's depth, on the learned potential PET-OMat-S v1.0.0, 2 runs (53 atoms): 58 to 123 s each on 16 vCPUs (Intel Xeon).", "r²SCAN+rVV10 points that relax a cluster, with the search for lower states (first steps chosen on PET-MAD-S v1.6.0, corrected to them), in our DFT code (53 atoms): 76 s on one H100.", "PBEsol points that relax a cluster, with the search for lower states, in our DFT code, 2 runs (53 atoms): 42 to 50 s each on one H100.", "rev-vdW-DF2 points that relax a cluster, with the search for lower states, in our DFT code, 2 runs (53 atoms): 38 to 56 s each on one H100.", "r²SCAN+rVV10 single points of a cluster lifted off its slab, with the search for lower states, in our DFT code, 2 runs (5 atoms): 22 to 23 s each on one H100."]}